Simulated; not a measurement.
{"property": "energy of slip along a plane", "host": "Nb", "host_structure": "bcc", "slip": "slip by [0 0 1] on (1 1 0)", "series": ["The slip by [0 0 1] on (1 1 0) in bcc crystals", "Slip in bcc Nb"], "definition": "It's the generalised stacking-fault energy: the excess over the perfect crystal, for each unit of area, as the crystal above a plane slips on that below. Its highest value is the unstable fault energy, and isn't a dislocation's Peierls barrier. On the straight path the atoms and the cell relax only along the normal. Its second half mirrors its first. On the free path they also relax sideways, at right angles to the vector. No atom relaxes along the vector, and the plane keeps its smallest cell, so a lower route may exist.", "method": "r²SCAN in our DFT code, with plane waves and PAW, in a leaning periodic cell of 9 atoms with no vacuum, and one slip plane in its 21 Å. The learned potential PET-MAD mapped 143 shifts, up to 1.2 Å to either side of the straight path. Its lowest route gave the free path's starts. The plane waves faded out smoothly about a cutoff of 330 eV, with Gaussian smearing of 0.2 eV, and energies are taken to zero width. It was relaxed on 16×16×2 k-points, and its energy is on 30×30×4. Our DFT code's search for lower electronic states ran on each final structure, and included magnetic ones. PBEsol, RPBE and LDA repeated the highest points as single points on r²SCAN's structures, at 300, 300 and 300 eV. The structures were scaled by 0.991 for PBEsol, 1.008 for RPBE and 0.983 for LDA, which brings the pure host to that functional's own volume. As one of a random few per cent, r²SCAN's single points were repeated in VASP 6.6.1, at 520 eV and from our DFT code's moments, on the coarser mesh and with our DFT code's change to the finer one added. There is no spin–orbit coupling, and no vibration or temperature. Neighbours are listed out to 3.49 Å, or to 1.22 times the nearest one's distance if that is more.", "known_errors": "The energy of slip hasn't been checked against measurements. Cells half as long again moved six curves' tops by 0.3% on average. A search on a wider grid, with about four times the points, found no lower unbroken path for any of 20 curves drawn at random.", "geometry_r2SCAN": {"vector_in_the_printed_cells_ang": [-1.907, -2.697, 0.0], "its_length_ang": 3.304, "gap_between_the_atomic_planes_ang": 2.336}, "straight_path": {"highest_energy_mJ_per_m2": {"r2SCAN": 1377, "PBEsol": 1458, "RPBE": 1317, "LDA": 1479, "r2SCAN in VASP": 1381}, "agreement": "The methods agree on the sign. They span 162, or 12% of their mean size.", "its_share_of_the_vector": 0.5, "steepest_slope_r2SCAN_GPa": 14.58, "curve_r2SCAN": {"share_of_the_vector": [0.083, 0.167, 0.25, 0.333, 0.417, 0.5], "energy_mJ_per_m2": [81.1, 304, 667, 1039, 1291, 1377], "restoring_stress_GPa": [5.7, 11.37, 14.58, 11.92, 6.29, 0.0], "expansion_along_the_normal_ang": [0.01, 0.03, 0.1, 0.19, 0.26, 0.29], "shortest_distance_across_the_plane_ang": ["Nb–Nb 2.73", "Nb–Nb 2.63", "Nb–Nb 2.62", "Nb–Nb 2.66", "Nb–Nb 2.70", "Nb–Nb 2.72"]}, "at_the_highest_point_r2SCAN": {"on_the_coarser_mesh_mJ_per_m2": 1376, "nearest_inequivalent_atoms": [{"element": "Nb", "height_ang": -3.64, "neighbours_ang": "2 Nb at 2.816, 4 Nb at 2.861, 2 Nb at 2.866, 2 Nb at 3.265, 4 Nb at 3.306", "bader_charge_e": 0.06}, {"element": "Nb", "height_ang": -1.36, "neighbours_ang": "1 Nb at 2.720, 2 Nb at 2.816, 4 Nb at 2.861, 2 Nb at 3.265, 2 Nb at 3.304", "bader_charge_e": -0.06}], "cell_ang": [[2.861, 0.0, 0.0], [-0.954, 2.697, 0.0], [0.0, 0.0, 21.315]], "atoms_ang": ["Nb 0.954 1.349 1.172", "Nb 0.000 0.000 3.510", "Nb 0.954 1.349 5.852", "Nb 0.000 0.000 8.133", "Nb 0.000 0.000 10.852", "Nb 0.954 1.349 13.133", "Nb 0.000 0.000 15.475", "Nb 0.954 1.349 17.813", "Nb 0.000 0.000 20.150"]}}, "free_path": "It leapt 1.7 Å sideways between two points, past a ridge that wasn't calculated, so it gives no barrier.", "perfect_crystal_r2SCAN": {"space_group": "Im-3m (229)", "unstrained_cell_to_which_the_indices_refer": {"a_ang": 3.304, "b_ang": 3.304, "c_ang": 3.304, "alpha": 90.0, "beta": 90.0, "gamma": 90.0}, "bulk_modulus_at_fixed_shape_and_sites_GPa": 174, "atoms": [{"element": "Nb", "neighbours_ang": "8 Nb at 2.861, 6 Nb at 3.304", "bader_charge_e": 0.0}]}, "run_times": ["r²SCAN relaxation of the perfect crystal, in our DFT code (1 atoms): 10 s on 8 vCPUs (AMD EPYC).", "a search of paths of slip on the learned potential PET-MAD (6 atoms): 20 s on 16 vCPUs (AMD EPYC).", "r²SCAN single points of the perfect crystal, in our DFT code (9 atoms): 256 s on 8 vCPUs (Intel Xeon).", "r²SCAN relaxations and single points along a slip, in our DFT code, 3 runs (9 atoms): 395 to 2,391 s each on 16 vCPUs (AMD EPYC, Intel Xeon, Intel Xeon 6975P-C).", "PBEsol search for the perfect crystal's volume, in our DFT code (1 atoms): 4 s on 8 vCPUs (AMD EPYC).", "PBEsol single points on r²SCAN's structures, in our DFT code (9 atoms): 272 s on 16 vCPUs (AMD EPYC 9755).", "RPBE search for the perfect crystal's volume, in our DFT code (1 atoms): 4 s on 8 vCPUs (AMD EPYC).", "RPBE single points on r²SCAN's structures, in our DFT code (9 atoms): 270 s on 16 vCPUs (Intel Xeon 6975P-C).", "LDA search for the perfect crystal's volume, in our DFT code (1 atoms): 4 s on 8 vCPUs (AMD EPYC).", "LDA single points on r²SCAN's structures, in our DFT code (9 atoms): 233 s on 16 vCPUs (Intel Xeon 6975P-C)."]}